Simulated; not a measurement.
{"series": "Clusters of 4 Re atoms", "what_changes": "the substrate", "about": "These values are gathered from the members' own records, and the series may have further members that aren't given here. A pair of members is compared in the methods that have both. The methods disagree on it if two put it in opposite orders, each by more than any stated margin, and it's otherwise too close to tell if one is within that margin. Signs are counted likewise. A percentage is null where the mean size is within the margin. Agreement between methods doesn't show that they're right.", "quantities": [{"quantity": "heaped less flat, for the whole cluster (positive if flat is lower), in eV", "methods_and_checks": ["Slab DFT in our DFT code, on the lowest flat and heaped clusters that a search with learned potentials and DFT found. Each semilocal method relaxed those, and any hybrid's or VASP's values are single points. A positive binding is a gain. One that breaks or much stretches a bond of the slab counts as reacted, and is used only where no other was found, or where most clusters react. A cluster is heaped if an atom sits on top of others, or stands over 1.2 Å above one and clearly further from the slab, so an upright one counts. Any other is called flat, and can be tilted, puckered or even three-dimensional. Either may be a saddle. This method missed our own marks against measurements. In r²SCAN+rVV10, dimers' binding on metals had a median error of 47% (0.09 eV; always guessing the measured median gives 34%), too strong in 6 of 14, with the right sign in 10 of 11 changes over 0.1 eV. Lone atoms' binding, nearly all on metals, had a median error of 26% (0.53 eV; always guessing the measured median gives 15%), too strong in 21 of 26, with the right sign in 48 of 62 changes over 0.1 eV. Whether the flat cluster of six is the lower gave the observed wetting in 50 of 59 pairs, and wrongly said 'wets' in 9 and 'does not wet' in 0, while guessing that metals alone are wetted gets 50. No nitride, silica or passivated face was among these. The search can miss a form's lowest cluster, and the slab, its mesh or a sheet's cell can be too small. A search of twice the effort from another seed, on 25 random pairs whose surface mostly stays intact, ended over 0.1 eV lower for 8 of 129 structures and as much higher for 1 (by at most 1.2 eV, or 11% of that one's binding against free atoms). It found 6 forms that the first hadn't, and missed 3. With a denser mesh (and a metal one layer thicker) or a wider sheet, the binding per atom of 12 clusters of four against free atoms moved by at most 0.09 eV (2%). Heaped less flat moved by at most 0.11 eV (10% of its mean size), but for one case whose new search missed the lowest heap, by 2.0 eV."], "members": [{"member": "Ag(111)", "r²SCAN+rVV10": 0.93, "RPBE": 0.49, "PBEsol": 0.64}, {"member": "Co(0001)", "note": "Its own record lists doubts.", "RPBE": 1.64, "r²SCAN+rVV10": 1.97}, {"member": "Cu(100)", "r²SCAN+rVV10": 2.19, "RPBE": 1.66, "PBEsol": 1.99}, {"member": "Cu(111)", "r²SCAN+rVV10": 1.78, "RPBE": 1.31, "PBEsol": 1.67}, {"member": "Ir(111)", "r²SCAN+rVV10": 1.39, "RPBE": 0.99, "PBEsol": 1.27}, {"member": "Mo(110)", "r²SCAN+rVV10": 2.25, "RPBE": 1.84, "PBEsol": 2.21}, {"member": "Pt(111)", "note": "Its own record lists doubts.", "r²SCAN+rVV10": 1.19, "RPBE": 0.79, "PBEsol": 1.07}, {"member": "Rh(111)", "note": "Its own record lists doubts.", "PBEsol": 1.19, "r²SCAN+rVV10": 1.22, "RPBE": 0.84}, {"member": "Ta(110)", "note": "Its own record lists doubts.", "r²SCAN+rVV10": 2.34, "RPBE": 1.95, "PBEsol": 2.19}, {"member": "Ti(0001)", "note": "Its own record lists doubts.", "PBEsol": 2.11, "r²SCAN+rVV10": 2.1, "RPBE": 2.01}, {"member": "W(110)", "r²SCAN+rVV10": 2.57, "RPBE": 2.08, "PBEsol": 2.43}, {"member": "a free monolayer of MoS₂, with one top S in 16 missing", "note": "Its flat form's atoms differ in height by 1.5 Å, so that form isn't a level layer. A reacted structure lies 0.9 eV lower in r²SCAN+rVV10. Its own record lists doubts.", "r²SCAN+rVV10": -1.53, "PBEsol": -1.85, "rev-vdW-DF2": -1.74, "HSE06+D3(BJ)": -1.48}, {"member": "bare AlN(10-10)", "note": "In PBEsol and rev-vdW-DF2 its lone adatom is another, from a wider search. Its own record lists doubts.", "r²SCAN+rVV10": 0.97, "PBEsol": 0.65, "rev-vdW-DF2": 0.71, "HSE06+D3(BJ)": 0.87}, {"member": "bare GaAs(110)", "note": "Its flat form's atoms differ in height by 1.5 Å, so that form isn't a level layer. A reacted structure lies 2.3 eV lower in r²SCAN+rVV10. Its own record lists doubts.", "r²SCAN+rVV10": 1.02, "PBEsol": 0.61, "rev-vdW-DF2": -0.07, "HSE06+D3(BJ)": 1.1}, {"member": "bare GaN(10-10)", "note": "Its own record lists doubts.", "r²SCAN+rVV10": 0.79, "PBEsol": 0.44, "rev-vdW-DF2": 0.36, "HSE06+D3(BJ)": 0.54}, {"member": "bare MgO(100)", "note": "Its own record lists doubts.", "r²SCAN+rVV10": 0.86, "PBEsol": 0.62, "rev-vdW-DF2": 0.47, "HSE06+D3(BJ)": 0.83}, {"member": "bare NiAl(110)", "r²SCAN+rVV10": 1.89, "RPBE": 1.42}, {"member": "bare RuAl(110)", "note": "Its own record lists doubts.", "PBEsol": 1.95, "r²SCAN+rVV10": 1.92, "RPBE": 1.77}, {"member": "bare TaC(100)", "r²SCAN+rVV10": 3.38, "RPBE": 2.96, "PBEsol": 3.46}, {"member": "bare TiC(100)", "r²SCAN+rVV10": 3.11, "PBEsol": 3.07}, {"member": "bare WC(0001), ending in W", "r²SCAN+rVV10": 1.77, "RPBE": 1.51, "PBEsol": 1.71}, {"member": "bare ZrN(100)", "note": "Its own record lists doubts.", "r²SCAN+rVV10": 0.99, "RPBE": 0.9, "PBEsol": 1.45}, {"member": "bare cubic TaN(100), distorted", "note": "A reacted structure lies 1.3 eV lower in PBEsol. Its own record lists doubts.", "PBEsol": 0.93, "r²SCAN+rVV10": 0.62, "RPBE": 0.39}, {"member": "bare monoclinic HfO₂(-111)", "note": "A reacted structure lies 0.4 eV lower in r²SCAN+rVV10. Its own record lists doubts.", "r²SCAN+rVV10": 0.63, "PBEsol": 0.41, "rev-vdW-DF2": 0.37, "HSE06+D3(BJ)": 0.82}, {"member": "bare rutile TiO₂(110)", "note": "Its own record lists doubts.", "r²SCAN+rVV10": -0.17, "PBEsol": -0.18, "rev-vdW-DF2": -0.02, "HSE06+D3(BJ)": 0.14}, {"member": "bare wurtzite ZnO(10-10)", "note": "A reacted structure lies 2.9 eV lower in r²SCAN+rVV10. Its own record lists doubts.", "r²SCAN+rVV10": 0.73, "HSE06+D3(BJ)": 1.12}, {"member": "bare α-Al₂O₃(0001)", "note": "Its flat form's atoms differ in height by 1.5 Å, so that form isn't a level layer. Its own record lists doubts.", "r²SCAN+rVV10": 0.38, "PBEsol": -0.16, "rev-vdW-DF2": -0.28, "HSE06+D3(BJ)": 0.36}, {"member": "bare β-Mo₂N(001)", "note": "A reacted structure lies 1.8 eV lower in PBEsol. Its own record lists doubts.", "PBEsol": 0.83, "RPBE": 0.47}, {"member": "bare β-Si₃N₄(0001)", "note": "Its flat form's atoms differ in height by 0.9 Å, so that form isn't a level layer. Its own record lists doubts.", "r²SCAN+rVV10": -0.94, "PBEsol": -1.24, "rev-vdW-DF2": -1.23, "HSE06+D3(BJ)": -0.23}, {"member": "bare θ-TaN(0001), ending in Ta", "note": "Its own record lists doubts.", "PBEsol": 2.37, "r²SCAN+rVV10": 2.37, "RPBE": 2.09}, {"member": "graphene", "note": "In PBEsol its lone adatom is another, from a wider search.", "r²SCAN+rVV10": -0.64, "PBEsol": -0.89, "rev-vdW-DF2": -0.42}, {"member": "hydroxylated α-Al₂O₃(0001), with 15.3 bridging OH per nm²", "note": "Its flat form's atoms differ in height by 1.1 Å, so that form isn't a level layer. Its own record lists doubts.", "r²SCAN+rVV10": -0.08, "PBEsol": -0.18, "rev-vdW-DF2": -0.24, "HSE06+D3(BJ)": 0.02}, {"member": "monolayer 1T-HfS₂", "note": "Its flat form's atoms differ in height by 1.8 Å, so that form isn't a level layer. A reacted structure lies 4.1 eV lower in r²SCAN+rVV10. Its own record lists doubts.", "r²SCAN+rVV10": -0.02, "HSE06+D3(BJ)": -0.08}, {"member": "monolayer MoSe₂", "note": "A reacted structure lies 3.2 eV lower in r²SCAN+rVV10. Its own record lists doubts.", "r²SCAN+rVV10": -0.69, "PBEsol": -1.32, "rev-vdW-DF2": -0.75, "HSE06+D3(BJ)": -0.41}, {"member": "monolayer MoS₂", "note": "A reacted structure lies 0.9 eV lower in r²SCAN+rVV10. Its own record lists doubts.", "r²SCAN+rVV10": -1.6, "PBEsol": -1.67, "rev-vdW-DF2": -1.49, "HSE06+D3(BJ)": -1.58, "r²SCAN+rVV10 in VASP": -1.58}, {"member": "monolayer MoTe₂", "note": "Its flat form's atoms differ in height by 0.8 Å, so that form isn't a level layer. A reacted structure lies 9.0 eV lower in r²SCAN+rVV10. Its own record lists doubts.", "r²SCAN+rVV10": -0.89, "PBEsol": -0.93, "rev-vdW-DF2": -0.72, "HSE06+D3(BJ)": -0.09}, {"member": "monolayer WSe₂", "note": "Its own record lists doubts.", "r²SCAN+rVV10": -0.4, "PBEsol": -0.86, "rev-vdW-DF2": -0.58, "HSE06+D3(BJ)": -0.13}, {"member": "monolayer WS₂", "note": "A reacted structure lies 0.6 eV lower in r²SCAN+rVV10. In PBEsol and rev-vdW-DF2 a structure is from another search. Its own record lists doubts.", "r²SCAN+rVV10": -1.18, "PBEsol": -1.76, "rev-vdW-DF2": -1.09, "HSE06+D3(BJ)": -1.0}, {"member": "monolayer h-BN", "note": "Its flat form's atoms differ in height by 1.0 Å, so that form isn't a level layer. Its own record lists doubts.", "r²SCAN+rVV10": 0.19, "PBEsol": 0.01, "rev-vdW-DF2": 0.08, "HSE06+D3(BJ)": 0.28}, {"member": "α-cristobalite SiO₂(101) with 4.9 F per nm²", "note": "A reacted structure lies 4.6 eV lower in r²SCAN+rVV10. Its own record lists doubts.", "r²SCAN+rVV10": -0.09, "PBEsol": -0.21, "rev-vdW-DF2": -0.03, "HSE06+D3(BJ)": -0.09}, {"member": "α-cristobalite SiO₂(101) with 4.9 single silanols per nm²", "note": "Its flat form's atoms differ in height by 1.1 Å, so that form isn't a level layer. A reacted structure lies 2.2 eV lower in r²SCAN+rVV10. Its own record lists doubts.", "r²SCAN+rVV10": -0.29, "rev-vdW-DF2": 0.02, "HSE06+D3(BJ)": -0.3}, {"member": "β-Si₃N₄(10-10) with 4.5 NH₂ and 4.5 NH per nm²", "note": "A reacted structure lies 0.9 eV lower in r²SCAN+rVV10. Its own record lists doubts.", "r²SCAN+rVV10": -0.68, "PBEsol": -0.85, "rev-vdW-DF2": -0.66, "HSE06+D3(BJ)": -0.78}], "agreement": {"margin": 0.05, "PBEsol against r²SCAN+rVV10": {"on_each_member's_sign": {"agree": 34, "disagree": 1, "too_close_to_tell": 1}, "on_each_pair's_order": {"agree": 588, "disagree": 14, "too_close_to_tell": 28}, "mean_difference": -0.159, "mean_absolute_difference_as_percent_of_the_mean_size": 16.4, "mean_absolute_difference_in_changes_between_members_as_percent_of_their_mean_size": 15.7}, "HSE06+D3(BJ) against r²SCAN+rVV10": {"on_each_member's_sign": {"agree": 18, "disagree": 1, "too_close_to_tell": 2}, "on_each_pair's_order": {"agree": 181, "disagree": 15, "too_close_to_tell": 14}, "mean_difference": 0.138, "mean_absolute_difference_as_percent_of_the_mean_size": 28.6, "mean_absolute_difference_in_changes_between_members_as_percent_of_their_mean_size": 29.1}, "rev-vdW-DF2 against r²SCAN+rVV10": {"on_each_member's_sign": {"agree": 15, "disagree": 2, "too_close_to_tell": 3}, "on_each_pair's_order": {"agree": 162, "disagree": 14, "too_close_to_tell": 14}, "mean_difference": -0.149, "mean_absolute_difference_as_percent_of_the_mean_size": 37.3, "mean_absolute_difference_in_changes_between_members_as_percent_of_their_mean_size": 37.9}, "RPBE against r²SCAN+rVV10": {"on_each_member's_sign": {"agree": 18, "disagree": 0}, "on_each_pair's_order": {"agree": 139, "disagree": 7, "too_close_to_tell": 7}, "mean_difference": -0.346, "mean_absolute_difference_as_percent_of_the_mean_size": 19.0, "mean_absolute_difference_in_changes_between_members_as_percent_of_their_mean_size": 19.6}}}, {"quantity": "binding per atom, against lone adatoms, in eV"}, {"quantity": "energy per atom over the bulk metal, in eV"}]}